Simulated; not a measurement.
{"material": "amorphous Si₄₆Al₄₄Ti₁₀ oxynitride with 21% N", "family": "silicate, aluminate and oxynitride glasses", "design": {"Al": 44, "Mg": 0, "Sr": 0, "La": 0, "Y": 0, "Sc": 0, "Ta": 0, "Ti": 10, "nitrogen": 21}, "nominal_atomic_percent": {"Si": 17.62, "Al": 16.85, "Ti": 3.83, "O": 48.74, "N": 12.96}, "method": "One small cell of this glass, which a learned potential quenched from the melt. r²SCAN in the DFT code relaxed the atoms without spin, in a cell whose volume the potential had set, and HSE06 was run on the result. A gap lies between a cell's highest filled and lowest empty levels at Γ, so tail and defect states count. The formation energy is from the elements' crystals and O₂ and N₂ molecules, with no correction. The quench is many orders of magnitude faster than any real melt's, and the glass has no hydrogen or pores, so a deposited film may be denser or lighter. This composition may crystallise, unmix or lose nitrogen when it is really melted.", "check_against_measurements": "None of these values has been checked against measurements.", "atoms_in_the_cell": {"Al": 14, "N": 10, "O": 40, "Si": 14, "Ti": 3}, "shows_crystalline_order": false, "formation_energy_ev_per_atom": -2.606, "r2scan_gap_ev": 2.754, "hse06_gap_ev": 3.933, "relaxation": {"converged": true, "steps": 6, "energy_change_ev": -0.121, "largest_force_left_ev_per_angstrom": 0.039}, "structure_from_the_learned_potential": {"cubic_cell_side_angstrom": 10.063, "positions_angstrom": {"Al": [[6.883, 7.506, 6.278], [0.861, 7.255, 4.743], [7.249, 2.803, 7.113], [10.005, 0.706, 2.001], [2.913, 0.955, 8.856], [0.404, 7.676, 2.164], [3.967, 7.133, 5.009], [8.518, 1.86, 4.623], [0.132, 2.869, 6.38], [2.835, 6.398, 2.108], [5.265, 2.943, 4.812], [9.755, 5.374, 0.702], [0.943, 2.787, 0.718], [5.663, 5.722, 3.616]], "N": [[8.738, 0.661, 3.328], [3.578, 4.699, 1.298], [1.695, 3.655, 6.858], [1.383, 0.326, 8.051], [2.723, 5.46, 8.675], [4.026, 8.884, 5.525], [7.809, 9.033, 5.637], [5.44, 5.855, 9.374], [9.605, 1.023, 6.168], [8.258, 5.133, 9.516]], "O": [[6.619, 8.102, 0.501], [4.233, 0.474, 7.815], [6.322, 3.679, 8.212], [0.335, 9.217, 1.312], [7.77, 6.219, 6.998], [0.101, 4.002, 2.085], [8.923, 6.927, 1.476], [7.276, 8.462, 2.99], [5.427, 3.939, 3.306], [1.882, 7.483, 3.29], [0.98, 7.947, 9.173], [9.876, 1.432, 0.362], [4.259, 2.112, 1.902], [1.183, 6.277, 1.292], [8.877, 9.349, 8.25], [6.119, 3.695, 0.773], [4.21, 4.075, 5.653], [1.013, 8.383, 6.186], [0.225, 5.921, 7.637], [2.017, 4.113, 4.151], [4.082, 6.428, 3.402], [0.036, 5.732, 4.294], [8.837, 3.729, 7.183], [7.02, 2.714, 5.289], [3.106, 0.275, 0.4], [0.626, 4.133, 9.645], [4.549, 1.413, 4.79], [5.869, 8.339, 7.576], [9.705, 8.245, 3.802], [5.742, 6.621, 5.191], [2.438, 2.636, 9.353], [3.541, 7.993, 8.087], [1.596, 1.688, 2.069], [2.556, 6.187, 5.771], [2.044, 0.628, 5.312], [3.305, 10.001, 3.071], [9.731, 3.166, 4.616], [7.244, 1.122, 7.434], [6.668, 6.049, 2.286], [3.739, 7.169, 0.593]], "Si": [[0.446, 4.309, 3.692], [3.822, 5.604, 9.96], [4.402, 9.079, 7.173], [8.296, 0.041, 6.914], [3.109, 0.968, 1.838], [1.026, 0.0, 6.42], [6.618, 4.579, 9.522], [7.369, 7.387, 1.773], [4.81, 3.629, 1.745], [8.774, 5.331, 7.869], [3.511, 0.216, 4.673], [2.652, 4.456, 5.656], [8.354, 9.169, 3.991], [1.89, 4.0, 8.536]], "Ti": [[1.742, 7.007, 7.894], [5.247, 7.651, 9.435], [0.239, 9.648, 9.365]]}}, "structure_relaxed_by_dft": {"cubic_cell_side_angstrom": 10.063, "positions_angstrom": {"Al": [[6.873, 7.506, 6.292], [0.859, 7.265, 4.74], [7.234, 2.794, 7.14], [9.988, 0.7, 1.984], [2.925, 0.951, 8.848], [0.416, 7.681, 2.156], [3.97, 7.139, 4.987], [8.515, 1.861, 4.61], [0.124, 2.867, 6.39], [2.84, 6.409, 2.107], [5.256, 2.943, 4.814], [9.763, 5.379, 0.701], [0.956, 2.765, 0.696], [5.667, 5.725, 3.61]], "N": [[8.74, 0.653, 3.331], [3.622, 4.727, 1.3], [1.691, 3.646, 6.864], [1.367, 0.35, 8.047], [2.733, 5.447, 8.682], [4.035, 8.881, 5.517], [7.805, 9.034, 5.641], [5.45, 5.872, 9.378], [9.582, 1.035, 6.168], [8.263, 5.14, 9.515]], "O": [[6.656, 8.055, 0.501], [4.225, 0.461, 7.798], [6.3, 3.711, 8.205], [0.34, 9.219, 1.3], [7.783, 6.217, 6.984], [0.106, 3.998, 2.092], [8.938, 6.902, 1.504], [7.285, 8.439, 3.001], [5.418, 3.936, 3.31], [1.884, 7.48, 3.286], [0.977, 7.943, 9.17], [9.885, 1.425, 0.34], [4.255, 2.117, 1.889], [1.193, 6.275, 1.29], [8.885, 9.366, 8.247], [6.122, 3.683, 0.752], [4.208, 4.069, 5.668], [0.996, 8.395, 6.194], [0.222, 5.921, 7.647], [2.019, 4.104, 4.156], [4.096, 6.439, 3.385], [0.03, 5.738, 4.296], [8.83, 3.715, 7.203], [7.014, 2.711, 5.31], [3.104, 0.275, 0.394], [0.622, 4.126, 9.653], [4.555, 1.409, 4.798], [5.853, 8.329, 7.586], [9.714, 8.255, 3.798], [5.747, 6.613, 5.187], [2.429, 2.632, 9.358], [3.491, 7.991, 8.058], [1.598, 1.692, 2.058], [2.561, 6.181, 5.752], [2.05, 0.635, 5.309], [3.296, 10.008, 3.069], [9.734, 3.169, 4.622], [7.218, 1.113, 7.454], [6.684, 6.022, 2.29], [3.72, 7.194, 0.575]], "Si": [[0.451, 4.316, 3.695], [3.819, 5.633, 9.955], [4.382, 9.053, 7.174], [8.281, 0.052, 6.916], [3.104, 0.973, 1.837], [1.016, 0.011, 6.404], [6.631, 4.583, 9.525], [7.39, 7.361, 1.793], [4.825, 3.625, 1.741], [8.778, 5.336, 7.872], [3.519, 0.212, 4.672], [2.649, 4.46, 5.658], [8.356, 9.164, 3.995], [1.885, 4.005, 8.545]], "Ti": [[1.74, 7.018, 7.911], [5.26, 7.665, 9.484], [0.233, 9.664, 9.348]]}}, "run_times": ["a learned potential's quench at 7 K/ps in LAMMPS, 4 melts to a run, 4 runs (402 atoms): 4,048 to 4,157 s each on 4 vCPUs (AMD EPYC).", "a learned potential's quench of 6 small cells in LAMMPS (81 atoms): 260 s on 4 vCPUs (AMD EPYC).", "r²SCAN relaxation, 6 runs (81 atoms): 37 to 94 s each on 16 vCPUs (AMD EPYC, Intel Xeon).", "r²SCAN single point, 6 runs (81 atoms): 5 to 10 s each on 16 vCPUs (AMD EPYC).", "HSE06 single point, 6 runs (81 atoms): 13 to 24 s each on 16 vCPUs (AMD EPYC)."]}